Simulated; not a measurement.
{"property": "ideal tensile strength", "host": "C", "host_structure": "graphitic", "load": "tension along [0 0 0 1]", "series": ["Ideal strengths of graphitic C", "The ideal strength of graphitic crystals in tension along [0 0 0 1]"], "definition": "The crystal is stretched along [0 0 0 1], which is z, with its atoms and the other five stresses relaxed. The x axis is along [2 -1 -1 0]. The ideal strength is the first peak of the true stress against the engineering strain, along a path that keeps the cell's periodicity and the symmetry that the load leaves. It is an upper bound for a crystal with no defects, and real ones usually fail far below it.", "method": "r²SCAN+rVV10, rev-vdW-DF2 and optB88-vdW each relaxed the crystal and followed its own path, in VASP 6.6.1 (a patched build), in a cell of 4 atoms with 6,561 k-points and Methfessel–Paxton smearing of 0.2 eV. All values are from plane waves to 600 eV and the PAW dataset C_GW_new. Stresses were corrected for the basis's Pulay stress. An optimiser of ours relaxed whatever the load's symmetry leaves free, until what was left should change the stress by about 1% or 0.02 GPa, though a point, even the peak, can be some 6% high where the crystal is about to give way. The highest point was then nudged, within that symmetry, and relaxed again more tightly. A fall of under 2% or 0.12 GPa isn't counted as a peak. The peak is the highest calculated point, so its strain can be off by half a step, and its stress can be about 2% low. The runs had no spin. r²SCAN+rVV10's path was tested near its highest stress, and further back if it was unstable there. The test took the phonons by finite displacements (Phonopy), at the 8 wavevectors of a supercell of 32 atoms with 243 k-points, and long waves in every direction from the elastic constants under that stress. It misses instabilities at other wavevectors, and any that has healed by that strain. Wavevectors are in the conventional cell's reciprocal vectors. There is no spin–orbit coupling, zero-point motion or temperature.", "known_errors": "On the cases calculated so far, the main method missed its check against published measurements, most of them taken from abstracts or at second hand: the limit in tension should be at least the strength of the best whiskers, nanowires and sheets, and was 2.4 times that at the median of 31 axes. But it was over 10% below in 5, mostly fcc metals along [1 1 0], whose measurements are themselves doubtful. Over all, the order was right in 84% of the pairs whose measurements differ by over 30%. In a sample of cases, a finer k-mesh with less smearing moved most peaks by under 1%, but several metals' by up to 7%. Where a curve pauses, the mesh can also decide whether that pause counts as the first peak, and so change the value severalfold. Single points in a second code, our DFT code, on the same structures gave most peak stresses within 2%, and all over 1 GPa within 6%. A metal's first slope is less certain than its peak. ", "peak_stress_GPa": {"r2SCAN+rVV10": 2.33, "rev-vdW-DF2": 2.21, "optB88-vdW": 2.36}, "agreement": "The methods span 0.15 GPa, or 7% of their mean size.", "strain_at_the_peak_percent": {"r2SCAN+rVV10": 15.0, "rev-vdW-DF2": 15.0, "optB88-vdW": 17.5}, "how_the_path_ends": {"r2SCAN+rVV10, rev-vdW-DF2 and optB88-vdW": "The stress passes through a smooth peak."}, "earlier_instability": "In r²SCAN+rVV10 no tested phonon or long wave is clearly unstable at a strain of 12.5%, where the stress is 98% of its highest.", "peak_stress_over_modulus_under_this_load_r2SCAN+rVV10": 0.056, "unstrained_crystal": {"space_group": "P6_3/mmc (194)", "conventional_cell_to_which_the_indices_refer": {"r2SCAN+rVV10": {"a_ang": 2.455, "c_ang": 6.667, "gamma": 120.0}, "rev-vdW-DF2": {"a_ang": 2.465, "c_ang": 6.653, "gamma": 120.0}, "optB88-vdW": {"a_ang": 2.466, "c_ang": 6.709, "gamma": 120.0}}, "modulus_under_this_load_from_the_elastic_constants_r2SCAN+rVV10_GPa": 42, "the_same_from_a_parabola_through_the_path's_first_three_points_r2SCAN+rVV10_GPa": 41, "structure_r2SCAN+rVV10": {"cell_ang": [[2.455, 0.0, 0.0], [-1.228, 2.126, 0.0], [0.0, 0.0, 6.667]], "atoms_ang": ["C 0.000 0.000 1.667", "C 0.000 0.000 5.000", "C 0.000 1.417 1.667", "C 1.228 0.709 5.000"]}}, "path_r2SCAN+rVV10": {"columns": ["strain_percent", "stress_GPa", "energy_meV_per_atom", "volume_change_percent", "strain_along_x_percent", "strain_along_y_percent", "the_C–C_bond_that_stretches_most_ang", "space_between_layers_ang"], "rows": ["0.0 | 0.01 | 0.0 | 0.0 | 0.0 | 0.0 | 1.417 | 3.333", "1.0 | 0.39 | 0.1 | 1.0 | 0.0 | 0.0 | 1.417 | 3.367", "2.5 | 0.88 | 0.6 | 2.5 | 0.0 | 0.0 | 1.418 | 3.417", "5.0 | 1.49 | 2.3 | 5.0 | 0.0 | 0.0 | 1.418 | 3.5", "7.5 | 1.92 | 4.6 | 7.5 | 0.0 | 0.0 | 1.418 | 3.583", "10.0 | 2.16 | 7.4 | 10.1 | 0.0 | 0.0 | 1.418 | 3.667", "12.5 | 2.28 | 10.4 | 12.6 | 0.0 | 0.0 | 1.418 | 3.75", "15.0 | 2.33 | 13.6 | 15.1 | 0.0 | 0.0 | 1.418 | 3.833", "17.5 | 2.31 | 16.7 | 17.6 | 0.0 | 0.0 | 1.418 | 3.917", "20.0 | 2.24 | 19.8 | 20.1 | 0.0 | 0.0 | 1.418 | 4.0", "22.5 | 2.13 | 22.8 | 22.6 | 0.0 | 0.0 | 1.418 | 4.083"]}, "tests_of_stability_r2SCAN+rVV10": {"columns": ["strain_percent", "lowest_phonon", "stiffness_of_the_softest_long_wave_GPa"], "rows": ["12.5 | 0.33 THz at q = (0, 0, 0.5) | -1.0"]}, "path_rev-vdW-DF2_strain_percent_and_stress_GPa": "0.0 0.01; 1.0 0.37; 2.5 0.82; 5.0 1.4; 7.5 1.79; 10.0 2.03; 12.5 2.16; 15.0 2.21; 17.5 2.2; 20.0 2.15; 22.5 2.07", "path_optB88-vdW_strain_percent_and_stress_GPa": "0.0 0.01; 1.0 0.38; 2.5 0.86; 5.0 1.46; 7.5 1.89; 10.0 2.14; 11.2 2.23; 11.9 2.26; 12.5 2.29; 13.1 2.31; 13.8 2.34; 15.0 2.36; 17.5 2.36; 20.0 2.33; 22.5 2.25; 25.0 2.17", "at_the_highest_stress_r2SCAN+rVV10": {"space_group": "P6_3/mmc (194)", "stresses_xx_yy_zz_yz_xz_xy_GPa_tension_positive": [0.01, 0.01, 2.33, 0.0, 0.0, 0.0], "bonds_in_the_cell_with_their_lengths_unstrained_and_here_ang": ["6 C–C: 1.42 to 1.42"], "structure": {"cell_ang": [[2.456, 0.0, 0.0], [-1.228, 2.127, 0.0], [0.0, 0.0, 7.667]], "atoms_ang": ["C 0.000 0.000 1.917", "C 0.000 0.000 5.750", "C 0.000 1.418 1.917", "C 1.228 0.709 5.750"]}}, "run_times": ["r²SCAN+rVV10 relaxation of the crystal, in VASP (4 atoms): 260 s on 16 vCPUs (AMD EPYC).", "r²SCAN+rVV10 relaxations along the path, in VASP (4 atoms): 626 s on 16 vCPUs (AMD EPYC).", "r²SCAN+rVV10 phonons and stiffness of the unstrained crystal, in VASP (32 atoms): 1,464 s on 32 vCPUs (AMD EPYC).", "r²SCAN+rVV10 phonons and stiffness of the strained crystal, in VASP (32 atoms): 1,967 s on 32 vCPUs (Intel Xeon).", "rev-vdW-DF2 relaxation of the crystal, in VASP (4 atoms): 68 s on 16 vCPUs (AMD EPYC).", "rev-vdW-DF2 relaxations along the path, in VASP (4 atoms): 387 s on 16 vCPUs (AMD EPYC).", "optB88-vdW relaxation of the crystal, in VASP (4 atoms): 70 s on 16 vCPUs (AMD EPYC).", "optB88-vdW relaxations along the path, in VASP (4 atoms): 463 s on 16 vCPUs (AMD EPYC)."]}